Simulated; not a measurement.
{"material": "P6₃/mmc RhTe(10-10) on F-43m CdTe(110)", "family": "metals on semiconductors and insulators", "design": {"substrate": "CdTe", "film": "RhTe", "fit": 1}, "method": "One abrupt interface between two stoichiometric slabs in vacuum, at 0 K, with the film strained to the substrate. Indices are on the axes of each space group's standard setting. Each crystal was relaxed beforehand in r²SCAN+rVV10 in VASP. The learned potential PET-MAD ranked its faces and endings, and with D3 chose the arrangement, and but for magnetic metals and some other magnets set the film's thinning and inner displacements and each slab's far face, which DFT holds as they are. r²SCAN+rVV10 in our DFT code (PAW, 480 eV, dipole correction) relaxed up to 6 Å on each side of the interface, and the same atoms of each slab alone, for up to three pairs of endings. The values are those of the pair with the highest work of separation less the cost of its two cuts, which is the potential's less what the bare slabs gain in DFT. Band edges are those of the unstrained bulk crystals in HSE06, plus any spin–orbit shift from r²SCAN in VASP, lined up by the atoms' potentials in each slab's middle, and followed to the interface along any field there.", "check_against_measurements": {"summary": "The barriers were compared with published measurements on 249 pairs, whatever face was measured and with a pair's two barriers related by its measured gap, and were 0.45 eV off for electrons and 0.53 for holes (root mean square), with the largest misses on wide gaps. Their differences between two substrates under one metal beat predicting none, though for electrons only narrowly without the gaps of over 5 eV, but those between two metals on one substrate didn't: they were 0.44 eV off against 0.38, though 70% of those measured at 0.2 eV or more had the right sign. The works were compared with those of 62 pairs, mostly from liquid drops on ceramics or glass and then raised by 28% (the median by which the solid metals' calculated surface energies exceed their liquids' measured surface tensions), and were 0.76 J/m² too high on average, most of all on nitrides, SiC and diamond, and their differences were worse than predicting none (1.04 against 0.54 J/m²). The dipole is unchecked. Where two metals' barriers were calculated to differ by 0.65 eV or more, the measured difference was typically a third of that, so a ranking of metals is the calculation's, and may not hold in real contacts. The 25 electron barriers that were calculated at 0.6 eV or less, with 1.5 eV or more for holes, were 0.5 eV too low on average. About a fifth of the library was added after this comparison: most of its magnets, ordered alloys and semimetals, every crystal of over 24 atoms, and those with Pr, Nd or a noble gas. Eleven electron barriers with those metals, seven of them Cr's, were then 0.77 eV off, or 0.43 without Cr on BN, which was 2.2 eV too low. Three more were stopped unfinished.", "properties": {"electron barrier": {"bar": "missed, with an error in a change of substrate of 0.63 eV, against a bar of 0.40 and 1.31 for predicting no change", "least_change_taken_as_resolved": "0.65 eV"}, "hole barrier": {"bar": "missed, with an error in a change of substrate of 0.80 eV, against a bar of 0.40 and 1.71 for predicting no change", "least_change_taken_as_resolved": "0.8 eV"}}, "failed": {"a barrier's change between two metals on one substrate": "an error of 0.44 eV, against a bar of 0.40 and 0.38 for predicting no change", "work of separation": "an error in a change of 1.04 J/m², against a bar of 0.45 and 0.54 for predicting no change"}}, "known_limit": "Against measurements of liquid metals on crystals with a gap, this method's works of separation did worse than predicting no change. They are those of ideal, clean faces, and can be many times the measured ones, above all on diamond, SiC and nitrides. Our DFT code often warns that a k-mesh, which is shifted off Γ, lacks the crystal's symmetry. For 107 bulk crystals with that warning, the HSE06 gaps were within 0.1 eV of VASP's. Its effect on the slabs is untested.", "warnings": ["Nothing tests how far the two crystals would react in time, or whether this interface could be grown. Other faces, endings or oxygen contents can give very different values."], "substrate": {"formula": "CdTe", "space_group": "F-43m", "lattice_lengths_A": [6.527, 6.527, 6.527], "face": "(110)", "cells_in_the_ending": 1, "outer_planes_before_relaxing": "CdTe, CdTe at 2.3 Å", "on_the_relaxed_bare_face": "each element's outermost atom lies at a depth of 0.0 Å for Te and 0.8 Å for Cd", "hse06_gap_eV": 1.29, "r2scan_rvv10_gap_without_spin_orbit_coupling_eV": 1.17, "spin_orbit_coupling_included": true, "bare_ionisation_energy_eV": 5.45, "bare_electron_affinity_eV": 4.16}, "film": {"formula": "RhTe", "space_group": "P6_3/mmc", "lattice_lengths_A": [4.006, 4.006, 5.693], "face": "(10-10)", "cells_in_the_ending": 1, "outer_planes_before_relaxing": "Te, Rh₂ at 1.2 Å, Te at 2.3 Å", "on_the_relaxed_bare_face": "each element's outermost atom lies at a depth of 0.0 Å for Te and 1.2 Å for Rh", "note": "The lattice lengths are the unstrained crystal's, and the bare levels the strained film's.", "bare_work_function_eV": 4.8}, "fit": "4 cells of RhTe(10-10) on 3 of CdTe(110), with [1-210] along [1-1-2], in 90.4 Å² and 124 atoms; the film is strained by −0.2% and −0.7% in the plane and +0.7% along its normal", "values": {"electron_barrier_eV": 0.5, "hole_barrier_eV": 0.8, "work_of_separation_J_per_m2": 0.23, "shortest_distance_across_A": 3.04, "interface_dipole_eV": 0.15}, "standard_errors": {}, "definitions": {"electron_barrier_eV": "The substrate's conduction edge less the Fermi level.", "hole_barrier_eV": "The Fermi level less the substrate's valence edge.", "work_of_separation_J_per_m2": "The energy to part the interface into two relaxed slabs, with the film still strained.", "shortest_distance_across_A": "The shortest distance between an atom of the substrate and one of the film.", "interface_dipole_eV": "How far joining raises the film's levels against the substrate's, from where a common vacuum level puts them."}, "search": ["the learned potential PET-MAD, with D3's dispersion, relaxed 32 placings, and has a work of separation of 0.25 J/m² for this one", "CdTe ends, before relaxing and in one cell of its face, in CdTe, CdTe at 2.3 Å", "RhTe ends, before relaxing and in one cell of its face, in Te, Rh₂ at 1.2 Å, Te at 2.3 Å"], "other_endings": [], "bonding": "shortest distance across 3.04 Å (Te–Cd, the film's atom first); contacts within 1.17 times their covalent radii and 0.7 Å of both atoms' shortest: Te–Cd 1.1 per nm² at 3.04 Å", "structure": {"cell_A": [[4.615, 6.527, 0.0], [-9.23, 6.527, 0.0], [0.0, 0.0, 50.4]], "symbols": "Cd Te Cd Te Cd Te Cd Te Cd Te Cd Te Cd Te Cd Te Cd Te Cd Te Cd Te Cd Te Cd Te Cd Te Cd Te Cd Te Cd Te Cd Te Cd Te Cd Te Cd Te Cd Te Cd Te Cd Te Cd Te Cd Te Cd Te Cd Te Cd Te Cd Te Te Rh Rh Te Te Rh Rh Te Te Rh Rh Te Te Rh Rh Te Te Rh Rh Te Te Rh Rh Te Te Rh Rh Te Te Rh Rh Te Te Rh Rh Te Te Rh Rh Te Te Rh Rh Te Te Rh Rh Te Te Rh Rh Te Te Rh Rh Te Te Rh Rh Te Te Rh Rh Te", "substrate_atoms": 60, "positions_from_the_learned_potential_A": [[-2.31, 10.26, 7.77], [-4.62, 11.57, 6.96], [-4.62, 6.46, 9.38], [-2.31, 8.11, 9.51], [-2.31, 9.79, 11.78], [-4.62, 11.42, 11.78], [-4.62, 13.05, 14.08], [-2.31, 8.16, 14.08], [-2.31, 9.79, 16.39], [-4.62, 11.42, 16.39], [-4.62, 6.53, 18.7], [-2.31, 8.16, 18.7], [-2.31, 9.79, 21.01], [-4.62, 11.42, 21.01], [-4.62, 6.53, 23.31], [-2.31, 8.16, 23.31], [-2.36, 9.81, 25.61], [-4.64, 11.48, 25.67], [-4.7, 6.6, 27.81], [-2.3, 8.07, 27.8], [2.3, 3.73, 7.77], [-0.0, 5.04, 6.96], [-4.62, 12.99, 9.38], [-6.93, 8.11, 9.51], [2.31, 3.26, 11.78], [0.0, 4.9, 11.78], [0.0, 6.53, 14.08], [-6.92, 8.16, 14.08], [2.31, 3.26, 16.39], [0.0, 4.9, 16.39], [0.0, 0.0, 18.7], [-6.92, 8.16, 18.7], [-6.92, 9.79, 21.01], [0.0, 4.9, 21.01], [0.0, 0.0, 23.31], [-6.92, 8.16, 23.31], [-6.83, 9.67, 25.71], [0.08, 4.79, 25.54], [-0.04, 0.53, 27.5], [-6.87, 8.3, 28.14], [-2.31, 3.73, 7.77], [-4.62, 5.04, 6.96], [-0.0, 6.46, 9.38], [2.3, 8.11, 9.51], [-2.31, 3.26, 11.78], [-4.62, 4.9, 11.78], [-4.62, 6.53, 14.08], [2.31, 8.16, 14.08], [-2.31, 3.26, 16.39], [-4.62, 4.9, 16.39], [0.0, 6.53, 18.7], [2.31, 8.16, 18.7], [-2.31, 3.26, 21.01], [-4.62, 4.9, 21.01], [0.0, 6.53, 23.31], [2.31, 8.16, 23.31], [-2.33, 3.3, 25.61], [-4.66, 4.89, 25.61], [0.17, 6.93, 27.26], [-2.35, 1.97, 28.09], [-3.31, 2.73, 43.44], [-3.27, 5.15, 42.19], [-1.04, 3.57, 42.18], [1.3, 4.36, 41.21], [-2.16, 4.36, 39.95], [-2.16, 6.81, 38.85], [0.15, 5.18, 38.85], [0.15, 2.73, 37.67], [-3.31, 2.73, 36.51], [-3.31, 5.18, 35.34], [-1.01, 3.55, 35.33], [1.31, 4.37, 34.24], [-2.14, 4.35, 32.98], [-4.5, 3.56, 31.98], [-2.13, 1.88, 31.98], [0.14, 2.75, 30.8], [-7.93, 5.99, 43.44], [-7.89, 8.41, 42.19], [-5.66, 6.84, 42.18], [-3.31, 7.62, 41.21], [-6.77, 7.63, 39.95], [2.46, 3.55, 38.85], [-4.47, 8.44, 38.85], [-4.47, 5.99, 37.67], [-7.93, 6.0, 36.51], [1.3, 1.92, 35.34], [-5.62, 6.81, 35.33], [-3.32, 7.63, 34.22], [-6.79, 7.64, 32.99], [0.12, 0.31, 31.98], [-6.73, 5.17, 32.0], [-4.46, 5.97, 30.73], [-1.01, 5.99, 43.44], [-0.97, 8.41, 42.19], [1.26, 6.84, 42.18], [-1.01, 1.1, 41.21], [0.15, 7.63, 39.95], [-4.47, 3.55, 38.85], [-2.16, 1.91, 38.85], [2.46, 5.99, 37.67], [-1.01, 6.0, 36.51], [-1.01, 8.44, 35.34], [1.3, 6.81, 35.34], [-1.01, 1.1, 34.22], [0.12, 7.64, 32.98], [-2.19, 6.83, 31.98], [0.19, 5.15, 32.01], [2.49, 5.94, 30.76], [-5.62, 9.25, 43.44], [-5.58, 11.67, 42.19], [-3.35, 10.1, 42.18], [-5.62, 4.36, 41.21], [-4.47, 10.89, 39.95], [0.15, 0.28, 38.85], [-6.77, 5.18, 38.85], [-2.16, 9.26, 37.67], [-5.62, 9.26, 36.51], [3.61, 5.18, 35.34], [-3.31, 10.08, 35.34], [-5.61, 4.36, 34.23], [-4.44, 10.88, 32.98], [2.43, 3.57, 32.01], [-4.44, 8.41, 31.98], [-2.18, 9.28, 30.81]], "relaxed_positions_A": [[-2.31, 10.26, 7.77], [-4.62, 11.57, 6.96], [-4.62, 6.46, 9.38], [-2.31, 8.11, 9.51], [-2.31, 9.79, 11.78], [-4.62, 11.42, 11.78], [-4.62, 13.05, 14.08], [-2.31, 8.16, 14.08], [-2.31, 9.79, 16.39], [-4.62, 11.42, 16.39], [-4.62, 6.53, 18.7], [-2.31, 8.16, 18.7], [-2.31, 9.79, 21.01], [-4.62, 11.42, 21.01], [-4.62, 6.53, 23.31], [-2.31, 8.16, 23.31], [-2.36, 9.82, 25.6], [-4.64, 11.48, 25.67], [-4.68, 6.62, 27.79], [-2.28, 8.08, 27.79], [2.3, 3.73, 7.77], [-0.0, 5.04, 6.96], [-4.62, 12.99, 9.38], [-6.93, 8.11, 9.51], [2.31, 3.26, 11.78], [0.0, 4.9, 11.78], [0.0, 6.53, 14.08], [-6.92, 8.16, 14.08], [2.31, 3.26, 16.39], [0.0, 4.9, 16.39], [0.0, 0.0, 18.7], [-6.92, 8.16, 18.7], [-6.92, 9.79, 21.01], [0.0, 4.9, 21.01], [0.0, 0.0, 23.31], [-6.92, 8.16, 23.31], [-6.83, 9.67, 25.7], [0.07, 4.79, 25.54], [-0.01, 0.54, 27.52], [-6.86, 8.33, 28.14], [-2.31, 3.73, 7.77], [-4.62, 5.04, 6.96], [-0.0, 6.46, 9.38], [2.3, 8.11, 9.51], [-2.31, 3.26, 11.78], [-4.62, 4.9, 11.78], [-4.62, 6.53, 14.08], [2.31, 8.16, 14.08], [-2.31, 3.26, 16.39], [-4.62, 4.9, 16.39], [0.0, 6.53, 18.7], [2.31, 8.16, 18.7], [-2.31, 3.26, 21.01], [-4.62, 4.9, 21.01], [0.0, 6.53, 23.31], [2.31, 8.16, 23.31], [-2.33, 3.27, 25.63], [-4.65, 4.88, 25.61], [0.17, 6.87, 27.34], [-2.35, 1.95, 28.1], [-3.32, 2.72, 43.42], [-3.28, 5.14, 42.17], [-1.05, 3.57, 42.17], [1.29, 4.36, 41.19], [-2.17, 4.36, 39.93], [-2.17, 6.81, 38.84], [0.14, 5.17, 38.84], [0.14, 2.73, 37.65], [-3.32, 2.73, 36.5], [-3.32, 5.18, 35.33], [-1.01, 3.55, 35.33], [1.29, 4.37, 34.22], [-2.15, 4.35, 32.97], [-4.49, 3.54, 31.99], [-2.15, 1.89, 32.0], [0.13, 2.76, 30.85], [-7.94, 5.99, 43.42], [-7.9, 8.41, 42.17], [-5.66, 6.83, 42.17], [-3.32, 7.62, 41.19], [-6.78, 7.62, 39.93], [2.45, 3.54, 38.84], [-4.47, 8.44, 38.84], [-4.47, 5.99, 37.65], [-7.94, 5.99, 36.5], [1.3, 1.92, 35.33], [-5.63, 6.81, 35.33], [-3.32, 7.62, 34.21], [-6.78, 7.63, 32.98], [0.14, 0.29, 31.99], [-6.76, 5.18, 31.98], [-4.45, 5.96, 30.75], [-1.01, 5.99, 43.42], [-0.97, 8.41, 42.17], [1.26, 6.83, 42.17], [-1.01, 1.09, 41.19], [0.14, 7.62, 39.93], [-4.47, 3.54, 38.84], [-2.16, 1.91, 38.84], [2.45, 5.99, 37.65], [-1.01, 5.99, 36.5], [-1.01, 8.43, 35.34], [1.3, 6.81, 35.34], [-1.01, 1.09, 34.21], [0.12, 7.63, 32.98], [-2.17, 6.82, 31.99], [0.17, 5.17, 32.0], [2.49, 5.93, 30.79], [-5.63, 9.25, 43.42], [-5.59, 11.67, 42.17], [-3.36, 10.09, 42.17], [-5.63, 4.36, 41.19], [-4.47, 10.88, 39.93], [0.14, 0.28, 38.84], [-6.78, 5.17, 38.84], [-2.17, 9.25, 37.65], [-5.63, 9.26, 36.5], [3.6, 5.18, 35.33], [-3.32, 10.07, 35.34], [-5.62, 4.36, 34.21], [-4.44, 10.87, 32.97], [2.44, 3.55, 32.02], [-4.46, 8.43, 31.98], [-2.18, 9.28, 30.82]], "largest_force_eV_per_A": 0.012}, "run_times": ["structure search with the learned potential PET-MAD and D3 (124 atoms): 188 s on 16 vCPUs (AMD EPYC).", "r²SCAN+rVV10 potentials and edges of a bulk crystal in our DFT code (2 atoms): 4 s on 16 vCPUs (AMD EPYC).", "HSE06 band edges of a bulk crystal in our DFT code (2 atoms): 9 s on 16 vCPUs (AMD EPYC).", "r²SCAN+rVV10 relaxation of a slab in our DFT code, 3 runs (60 to 124 atoms): 34 to 456 s each on 16 vCPUs (AMD EPYC, Intel Xeon).", "r²SCAN+rVV10 single point of a slab in our DFT code (124 atoms): 244 s on 60 vCPUs (Intel Xeon).", "r²SCAN+rVV10 single point of a slab in our DFT code, 2 runs (60 to 64 atoms): 69 to 102 s each on 16 vCPUs (AMD EPYC, Intel Xeon)."]}